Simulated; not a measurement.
{"material": "Ama2 Sr₂SnS₄(100) on Pm-3m LaAlO₃(110)", "family": "junctions of semiconductors and insulators", "design": {"substrate": "LaAlO3 Pm-3m", "film": "Sr2SnS4", "fit": 1}, "method": "One abrupt interface between two stoichiometric slabs in vacuum, at 0 K, with the film strained to the substrate. Indices are on the axes of each space group's standard setting. Each crystal was relaxed beforehand in r²SCAN+rVV10 in VASP. The learned potential PET-MAD ranked its faces and endings, and with D3 chose the arrangement, and but for magnetic metals and some other magnets set the film's thinning and inner displacements and each slab's far face, which DFT holds as they are. r²SCAN+rVV10 in our DFT code (PAW, 480 eV, dipole correction) relaxed up to 6 Å on each side of the interface, and the same atoms of each slab alone, for up to three pairs of endings. The values are those of the pair with the highest work of separation less the cost of its two cuts, which is the potential's less what the bare slabs gain in DFT. Band edges are those of the unstrained bulk crystals in HSE06, plus any spin–orbit shift from r²SCAN in VASP, lined up by the atoms' potentials in each slab's middle, and followed to the interface along any field there.", "check_against_measurements": {"summary": "The valence offsets were compared with published measurements on 103 pairs, whatever face was measured, and the conduction offsets on 40, many of them derived from measured gaps. They were 0.91 and 0.93 eV off (root mean square). Half of the valence offsets were within 0.38 eV, but 19 missed by over 1 eV, and the worst by 3.9 eV. Sorted afterwards, those with a face that is said to be made neutral by a partly filled plane, or with a warning of a field, did no better than predicting no change, and those with a gap of over 6 eV were about 1.2 eV off. The work and the dipole are unchecked. About a fifth of the library was added after this comparison: most of its magnets, ordered alloys and semimetals, every crystal of over 24 atoms, and those with Pr, Nd or a noble gas.", "properties": {"valence offset": {"bar": "missed, with a mean error in a change of 0.92 eV, against a bar of 0.35 and 1.76 for predicting no change", "least_change_taken_as_resolved": "0.95 eV"}, "conduction offset": {"bar": "missed, with a mean error in a change of 0.70 eV, against a bar of 0.35 and 1.42 for predicting no change", "least_change_taken_as_resolved": "0.95 eV"}}}, "warnings": ["Nothing tests how far the two crystals would react in time, or whether this interface could be grown. Other faces, endings or oxygen contents can give very different values."], "caution": "Some of these results are doubtful; see the notes after them.", "substrate": {"formula": "LaAlO3", "space_group": "Pm-3m", "lattice_lengths_A": [3.775, 3.775, 3.775], "face": "(110)", "cells_in_the_ending": 1, "outer_planes_before_relaxing": "O, LaAlO at 1.3 Å, O₂ at 2.7 Å (the cut goes through a plane of O₂, and leaves it partly filled, with O)", "on_the_relaxed_bare_face": "each element's outermost atom lies at a depth of 0.0 Å for O, 0.9 Å for La and 1.1 Å for Al", "hse06_gap_eV": 4.87, "r2scan_rvv10_gap_without_spin_orbit_coupling_eV": 4.0, "spin_orbit_coupling_included": true, "bare_ionisation_energy_eV": 7.39, "bare_electron_affinity_eV": 2.52}, "film": {"formula": "Sr2SnS4", "space_group": "Ama2", "lattice_lengths_A": [9.994, 10.327, 7.275], "face": "(100)", "cells_in_the_ending": 2, "outer_planes_before_relaxing": "Sr, S₂ at 0.5 Å, Sr₂Sn₂S₄ at 2.5 Å", "on_the_relaxed_bare_face": "each element's outermost atom lies at a depth of 0.0 Å for Sr, 0.1 Å for S and 1.9 Å for Sn", "note": "The lattice lengths are the unstrained crystal's, and the bare levels the strained film's.", "hse06_gap_eV": 3.59, "r2scan_rvv10_gap_without_spin_orbit_coupling_eV": 3.03, "spin_orbit_coupling_included": true, "bare_ionisation_energy_eV": 5.8, "bare_electron_affinity_eV": 2.21}, "fit": "2 cells of Sr₂SnS₄(100) on 4 of LaAlO₃(110), with [001] along [001], in 80.6 Å² and 196 atoms; the film is strained by +3.8% and +3.4% in the plane and −3.3% along its normal", "values": {"valence_offset_eV": -0.18, "conduction_offset_eV": -1.47, "work_of_separation_J_per_m2": 0.76, "shortest_distance_across_A": 2.44, "interface_dipole_eV": -1.78, "alignment": "staggered (type II), with the lower conduction edge in Sr₂SnS₄ and the higher valence edge in LaAlO₃"}, "standard_errors": {}, "definitions": {"valence_offset_eV": "The film's valence edge less the substrate's.", "conduction_offset_eV": "The film's conduction edge less the substrate's.", "work_of_separation_J_per_m2": "The energy to part the interface into two relaxed slabs, with the film still strained.", "shortest_distance_across_A": "The shortest distance between an atom of the substrate and one of the film.", "interface_dipole_eV": "How far joining raises the film's levels against the substrate's, from where a common vacuum level puts them."}, "search": ["the learned potential PET-MAD, with D3's dispersion, relaxed 32 placings, and has a work of separation of 0.88 J/m² for this one", "LaAlO₃ ends, before relaxing and in one cell of its face, in O, LaAlO at 1.3 Å, O₂ at 2.7 Å (the cut goes through a plane of O₂, and leaves it partly filled, with O)", "Sr₂SnS₄(100) is made neutral by a partly filled outer plane, and ends, before relaxing and in 2 cells of its face, in Sr, S₂ at 0.5 Å, Sr₂Sn₂S₄ at 2.5 Å"], "other_endings": [], "bonding": "shortest distance across 2.44 Å (Sr–O, the film's atom first); contacts within 1.17 times their covalent radii and 0.7 Å of both atoms' shortest: Sr–O 3.7 per nm² at 2.44–2.51 Å, S–La 5.0 per nm² at 3.07–3.53 Å", "structure": {"cell_A": [[7.55, 0.0, 0.0], [0.0, 10.677, 0.0], [0.0, 0.0, 51.84]], "symbols": "O La Al O O O La Al O O O La Al O O O La Al O O O La Al O O O La Al O O O La Al O O O La Al O O O La Al O O O La Al O O O La Al O O O La Al O O O La Al O O O La Al O O O La Al O O O La Al O O O La Al O O O La Al O O O La Al O O O La Al O O O La Al O O O La Al O O O La Al O O O La Al O O O La Al O O O La Al O O O La Al O O O La Al O O Sr S S Sr Sn S S Sr Sn S S S S Sr Sr S S Sr Sn S S Sr Sn S S S S Sr Sr S S Sr Sn S S Sr Sn S S S S Sr Sr S S Sr Sn S S Sr Sn S S S S Sr", "substrate_atoms": 140, "positions_from_the_learned_potential_A": [[1.89, 4.32, 6.71], [0.0, 5.28, 7.68], [1.89, 2.82, 7.79], [0.0, 2.53, 7.61], [1.89, 1.28, 8.92], [1.89, 3.9, 9.24], [7.55, 2.65, 10.42], [1.89, 5.34, 10.4], [0.0, 5.36, 10.4], [1.89, 4.06, 11.81], [1.89, 1.38, 11.69], [0.0, 0.0, 13.07], [1.89, 2.67, 13.07], [0.0, 2.67, 13.07], [1.89, 1.33, 14.41], [1.89, 4.0, 14.41], [0.0, 2.67, 15.74], [1.89, 0.0, 15.74], [0.0, 0.0, 15.74], [1.89, 4.0, 17.08], [1.89, 1.33, 17.08], [0.0, 0.0, 18.41], [1.89, 2.67, 18.41], [0.0, 2.67, 18.41], [1.9, 1.37, 19.77], [1.93, 4.07, 19.68], [7.53, 2.58, 21.12], [1.86, 0.01, 21.13], [0.0, 0.02, 20.95], [2.1, 3.94, 22.3], [1.99, 1.33, 22.49], [0.01, 9.49, 25.95], [1.89, 2.74, 23.65], [7.54, 2.78, 23.61], [1.98, 4.09, 24.88], [1.89, 9.66, 6.71], [0.0, 10.61, 7.68], [1.89, 8.16, 7.79], [0.0, 7.87, 7.61], [1.89, 6.62, 8.92], [1.89, 9.23, 9.24], [7.55, 7.99, 10.42], [1.89, 0.0, 10.4], [0.0, 0.02, 10.4], [1.89, 9.4, 11.81], [1.89, 6.72, 11.69], [0.0, 5.34, 13.07], [1.89, 8.01, 13.07], [0.0, 8.01, 13.07], [1.89, 6.67, 14.41], [1.89, 9.34, 14.41], [0.0, 8.01, 15.74], [1.89, 5.34, 15.74], [0.0, 5.34, 15.74], [1.89, 9.34, 17.08], [1.89, 6.67, 17.08], [0.0, 5.34, 18.41], [1.89, 8.01, 18.41], [0.0, 8.01, 18.41], [1.81, 6.71, 19.8], [1.9, 9.39, 19.67], [7.55, 8.07, 21.02], [1.87, 5.33, 21.09], [7.55, 5.19, 21.13], [1.88, 9.2, 22.22], [1.73, 6.58, 22.62], [0.02, 5.21, 23.89], [1.85, 8.16, 23.67], [0.01, 7.8, 24.2], [1.97, 9.52, 24.87], [5.66, 4.32, 6.71], [3.78, 5.28, 7.68], [5.66, 2.82, 7.79], [3.78, 2.53, 7.61], [5.66, 1.28, 8.92], [5.66, 3.9, 9.24], [3.77, 2.65, 10.42], [5.66, 5.34, 10.4], [3.78, 5.36, 10.4], [5.66, 4.06, 11.81], [5.66, 1.38, 11.69], [3.77, 0.0, 13.07], [5.66, 2.67, 13.07], [3.77, 2.67, 13.07], [5.66, 1.33, 14.41], [5.66, 4.0, 14.41], [3.77, 2.67, 15.74], [5.66, 0.0, 15.74], [3.77, 0.0, 15.74], [5.66, 4.0, 17.08], [5.66, 1.33, 17.08], [3.77, 0.0, 18.41], [5.66, 2.67, 18.41], [3.77, 2.67, 18.41], [5.65, 1.36, 19.76], [5.62, 4.07, 19.68], [3.77, 2.6, 21.0], [5.7, 0.01, 21.13], [3.78, 10.66, 21.07], [5.44, 3.93, 22.28], [5.58, 1.34, 22.46], [3.81, 10.57, 23.77], [5.65, 2.76, 23.66], [3.82, 2.28, 24.19], [5.55, 4.25, 24.84], [5.66, 9.66, 6.71], [3.78, 10.61, 7.68], [5.66, 8.16, 7.79], [3.78, 7.87, 7.61], [5.66, 6.62, 8.92], [5.66, 9.23, 9.24], [3.77, 7.99, 10.42], [5.66, 0.0, 10.4], [3.78, 0.02, 10.4], [5.66, 9.4, 11.81], [5.66, 6.72, 11.69], [3.77, 5.34, 13.07], [5.66, 8.01, 13.07], [3.77, 8.01, 13.07], [5.66, 6.67, 14.41], [5.66, 9.34, 14.41], [3.77, 8.01, 15.74], [5.66, 5.34, 15.74], [3.77, 5.34, 15.74], [5.66, 9.34, 17.08], [5.66, 6.67, 17.08], [3.77, 5.34, 18.41], [5.66, 8.01, 18.41], [3.77, 8.01, 18.41], [5.74, 6.71, 19.8], [5.65, 9.38, 19.68], [3.77, 8.06, 21.02], [5.68, 5.33, 21.09], [3.77, 5.54, 21.07], [5.67, 9.21, 22.25], [5.82, 6.58, 22.63], [3.76, 5.4, 23.63], [5.7, 8.14, 23.66], [3.77, 7.83, 23.64], [5.54, 9.39, 24.94], [0.38, 9.4, 45.13], [2.36, 0.91, 44.86], [6.84, 6.64, 45.06], [4.59, 7.02, 43.03], [4.2, 0.96, 43.29], [1.99, 8.4, 43.09], [5.82, 9.81, 43.2], [0.73, 2.29, 42.74], [0.75, 6.31, 43.19], [5.51, 2.96, 43.47], [2.45, 4.65, 43.27], [3.05, 1.07, 41.17], [6.89, 6.25, 41.23], [0.34, 9.19, 40.77], [4.25, 3.8, 40.84], [3.03, 6.69, 40.26], [6.81, 1.35, 40.26], [4.52, 0.48, 38.35], [4.48, 6.75, 38.35], [1.87, 9.94, 38.35], [6.11, 8.52, 38.35], [0.75, 5.82, 38.35], [0.7, 1.41, 38.35], [5.64, 4.6, 38.35], [2.34, 3.18, 38.35], [3.04, 6.69, 36.44], [6.81, 1.35, 36.44], [0.38, 9.16, 35.93], [4.15, 3.82, 35.93], [3.03, 0.96, 35.42], [6.81, 6.3, 35.42], [4.53, 7.18, 33.51], [4.49, 0.89, 33.51], [1.87, 8.37, 33.51], [6.13, 9.81, 33.51], [0.76, 1.84, 33.51], [0.71, 6.23, 33.51], [5.64, 3.04, 33.51], [2.36, 4.47, 33.51], [3.0, 0.92, 31.61], [6.82, 6.33, 31.6], [0.53, 9.16, 31.05], [4.13, 3.83, 31.09], [3.11, 6.86, 30.54], [6.78, 1.2, 30.74], [4.52, 10.67, 29.18], [4.41, 6.66, 28.51], [1.74, 10.14, 28.41], [6.23, 8.29, 28.51], [0.69, 5.84, 28.91], [0.43, 1.49, 28.7], [5.59, 4.57, 28.61], [2.05, 3.23, 28.85], [2.8, 6.49, 26.76], [6.23, 1.32, 27.04], [3.84, 3.47, 26.42]], "relaxed_positions_A": [[1.89, 4.32, 6.71], [0.0, 5.28, 7.68], [1.89, 2.82, 7.79], [0.0, 2.53, 7.61], [1.89, 1.28, 8.92], [1.89, 3.9, 9.24], [7.55, 2.65, 10.42], [1.89, 5.34, 10.4], [0.0, 5.36, 10.4], [1.89, 4.06, 11.81], [1.89, 1.38, 11.69], [0.0, 0.0, 13.07], [1.89, 2.67, 13.07], [0.0, 2.67, 13.07], [1.89, 1.33, 14.41], [1.89, 4.0, 14.41], [0.0, 2.67, 15.74], [1.89, 0.0, 15.74], [0.0, 0.0, 15.74], [1.89, 4.0, 17.08], [1.89, 1.33, 17.08], [0.0, 0.0, 18.41], [1.89, 2.67, 18.41], [0.0, 2.67, 18.41], [1.89, 1.38, 19.79], [1.93, 4.07, 19.7], [7.54, 2.57, 21.13], [1.86, 0.01, 21.14], [0.0, 0.01, 20.98], [2.09, 3.95, 22.33], [1.99, 1.34, 22.52], [-0.0, 9.5, 25.95], [1.87, 2.76, 23.68], [7.54, 2.78, 23.65], [1.99, 4.1, 24.91], [1.89, 9.66, 6.71], [0.0, 10.61, 7.68], [1.89, 8.16, 7.79], [0.0, 7.87, 7.61], [1.89, 6.62, 8.92], [1.89, 9.23, 9.24], [7.55, 7.99, 10.42], [1.89, 0.0, 10.4], [0.0, 0.02, 10.4], [1.89, 9.4, 11.81], [1.89, 6.72, 11.69], [0.0, 5.34, 13.07], [1.89, 8.01, 13.07], [0.0, 8.01, 13.07], [1.89, 6.67, 14.41], [1.89, 9.34, 14.41], [0.0, 8.01, 15.74], [1.89, 5.34, 15.74], [0.0, 5.34, 15.74], [1.89, 9.34, 17.08], [1.89, 6.67, 17.08], [0.0, 5.34, 18.41], [1.89, 8.01, 18.41], [0.0, 8.01, 18.41], [1.81, 6.72, 19.82], [1.9, 9.39, 19.69], [7.55, 8.07, 21.04], [1.87, 5.33, 21.09], [7.55, 5.2, 21.17], [1.9, 9.21, 22.26], [1.74, 6.6, 22.64], [0.0, 5.22, 23.86], [1.87, 8.16, 23.69], [0.01, 7.79, 24.23], [1.96, 9.51, 24.91], [5.66, 4.32, 6.71], [3.78, 5.28, 7.68], [5.66, 2.82, 7.79], [3.78, 2.53, 7.61], [5.66, 1.28, 8.92], [5.66, 3.9, 9.24], [3.77, 2.65, 10.42], [5.66, 5.34, 10.4], [3.78, 5.36, 10.4], [5.66, 4.06, 11.81], [5.66, 1.38, 11.69], [3.77, 0.0, 13.07], [5.66, 2.67, 13.07], [3.77, 2.67, 13.07], [5.66, 1.33, 14.41], [5.66, 4.0, 14.41], [3.77, 2.67, 15.74], [5.66, 0.0, 15.74], [3.77, 0.0, 15.74], [5.66, 4.0, 17.08], [5.66, 1.33, 17.08], [3.77, 0.0, 18.41], [5.66, 2.67, 18.41], [3.77, 2.67, 18.41], [5.66, 1.37, 19.78], [5.62, 4.06, 19.7], [3.78, 2.6, 21.01], [5.7, 0.01, 21.14], [3.78, 10.67, 21.09], [5.45, 3.95, 22.32], [5.58, 1.35, 22.48], [3.8, 10.59, 23.75], [5.66, 2.77, 23.69], [3.84, 2.28, 24.23], [5.55, 4.25, 24.87], [5.66, 9.66, 6.71], [3.78, 10.61, 7.68], [5.66, 8.16, 7.79], [3.78, 7.87, 7.61], [5.66, 6.62, 8.92], [5.66, 9.23, 9.24], [3.77, 7.99, 10.42], [5.66, 0.0, 10.4], [3.78, 0.02, 10.4], [5.66, 9.4, 11.81], [5.66, 6.72, 11.69], [3.77, 5.34, 13.07], [5.66, 8.01, 13.07], [3.77, 8.01, 13.07], [5.66, 6.67, 14.41], [5.66, 9.34, 14.41], [3.77, 8.01, 15.74], [5.66, 5.34, 15.74], [3.77, 5.34, 15.74], [5.66, 9.34, 17.08], [5.66, 6.67, 17.08], [3.77, 5.34, 18.41], [5.66, 8.01, 18.41], [3.77, 8.01, 18.41], [5.73, 6.72, 19.82], [5.65, 9.38, 19.7], [3.77, 8.06, 21.02], [5.68, 5.33, 21.09], [3.77, 5.53, 21.09], [5.65, 9.23, 22.28], [5.81, 6.6, 22.64], [3.76, 5.4, 23.64], [5.68, 8.14, 23.69], [3.77, 7.83, 23.69], [5.54, 9.4, 24.98], [0.36, 9.37, 45.19], [2.34, 0.88, 44.92], [6.83, 6.61, 45.13], [4.57, 6.99, 43.09], [4.18, 0.94, 43.36], [1.98, 8.38, 43.16], [5.81, 9.79, 43.27], [0.72, 2.26, 42.81], [0.74, 6.28, 43.26], [5.5, 2.93, 43.53], [2.43, 4.62, 43.33], [3.03, 1.05, 41.24], [6.87, 6.22, 41.3], [0.32, 9.16, 40.84], [4.23, 3.78, 40.91], [3.02, 6.66, 40.32], [6.8, 1.32, 40.32], [4.51, 0.45, 38.41], [4.46, 6.72, 38.42], [1.85, 9.91, 38.41], [6.1, 8.49, 38.41], [0.74, 5.79, 38.41], [0.69, 1.38, 38.42], [5.63, 4.58, 38.41], [2.32, 3.15, 38.41], [3.02, 6.66, 36.5], [6.8, 1.32, 36.5], [0.36, 9.13, 36.0], [4.14, 3.79, 36.0], [3.02, 0.93, 35.49], [6.8, 6.27, 35.49], [4.52, 7.15, 33.58], [4.47, 0.86, 33.58], [1.85, 8.35, 33.58], [6.12, 9.78, 33.58], [0.74, 1.82, 33.58], [0.7, 6.2, 33.58], [5.63, 3.01, 33.58], [2.35, 4.44, 33.58], [3.0, 0.89, 31.68], [6.81, 6.29, 31.67], [0.52, 9.12, 31.09], [4.14, 3.8, 31.12], [3.12, 6.82, 30.65], [6.77, 1.18, 30.83], [4.52, 10.67, 29.18], [4.43, 6.64, 28.61], [1.73, 10.11, 28.48], [6.25, 8.28, 28.6], [0.73, 5.81, 28.94], [0.44, 1.47, 28.78], [5.62, 4.55, 28.67], [2.09, 3.19, 28.91], [2.84, 6.49, 26.86], [6.26, 1.35, 27.11], [3.85, 3.48, 26.43]], "largest_force_eV_per_A": 0.015}, "notes_on_the_results": {"warnings": ["LaAlO₃'s bare levels, and so the dipole, are those of its partly filled plane, and may be far from a real surface's. So may the line-up, where the crystals hardly bond.", "Sr₂SnS₄'s bare levels, and so the dipole, are those of its partly filled plane, and may be far from a real surface's. So may the line-up, where the crystals hardly bond.", "The joined cell has rearranged, moving an atom of La in LaAlO₃ by 2.5 Å, and another search could end elsewhere.", "The crystals have begun to react or mix, and the values include that. These atoms have lost at least half of their shortest bonds to their own crystal, and are bonded to the other: 1 La of LaAlO₃ (from O to S)."]}, "run_times": ["structure search with the learned potential PET-MAD and D3 (196 atoms): 1,075 s on 16 vCPUs (AMD EPYC).", "r²SCAN+rVV10 potentials and edges of a bulk crystal in our DFT code, 2 runs (5 to 14 atoms): 4 to 10 s each on 16 vCPUs (AMD EPYC).", "HSE06 band edges of a bulk crystal in our DFT code, 2 runs (5 to 14 atoms): 5 to 14 s each on 16 vCPUs (AMD EPYC).", "r²SCAN+rVV10 relaxation of a slab in our DFT code, 3 runs (56 to 196 atoms): 42 to 438 s each on 16 vCPUs (Intel Xeon).", "r²SCAN+rVV10 single point of a slab in our DFT code, 3 runs (56 to 196 atoms): 32 to 244 s each on 16 vCPUs (Intel Xeon)."]}